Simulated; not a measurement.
{"formula": "FrAlTe2", "space_group": "C2/c", "property": "band gap", "method": {"name": "HSE06, without phonons or spin–orbit coupling, but for the values that name the coupling", "program": "dft", "known_error": "In our tests on 150 semiconductors to which it gave 1 to 4 eV, HSE06 missed the measured gap by 0.3 eV on average, and was up to about 1 eV too narrow in ionic ones."}, "notes": ["HSE06's band edges were sought on its k-mesh, at points where the ground state's bands lie at or near their edges, and where its own levels pointed to a narrower gap. So a place that symmetry doesn't fix is usually taken from those bands, and is only rough.", "The change that spin–orbit coupling makes to the gap is from HSE06 made self-consistent with it.", "Coordinates of k are in the reciprocal axes of the conventional cell.", "The remaining notes are on the crystal's structure and ground state.", "Nearly all the compounds of Fr from which the hull is built are copies of like elements' compounds, so a missing competing phase is likelier than usual."], "structure": {"cell": {"a": 8.14, "b": 13.473, "c": 6.577, "beta": 114.07}, "sites": [["Fr", "4e", 0, 0.1369, 0.25], ["Al", "4e", 0, 0.5023, 0.25], ["Te", "8f", 0.1892, 0.3897, 0.0996]], "relaxed_in": "r²SCAN+rVV10", "starting_structure": "a guess, made by putting other elements into another crystal's structure, with its cell estimated from like compounds, by learned potentials and a fit to DFT's volumes"}, "values": {"band_gap_eV": 2.7, "gap_type": "indirect", "valence_top_at": "near k = (0, 0.45, 0)", "conduction_bottom_at": "near k = (0.33, 0, 0.36)", "least_direct_gap_eV": 2.97, "least_direct_gap_at": "near k = (0.3, 0, −0.6)", "band_gap_with_spin_orbit_eV": 2.69, "least_direct_gap_with_spin_orbit_eV": 2.88}, "ground_state": {"method": "r²SCAN+rVV10", "program": "dft", "energy_above_hull_meV_per_atom": 0, "band_gap_eV": 2.31, "band_gap_with_spin_orbit_eV": 2.31, "magnetic_order": "none"}, "run_times": {"this_property": ["HSE06 single point with band energies, 2 runs (8 atoms): 15 s (18 k-points, bands at 3 k-points) and 29 s (36 k-points, bands at 8 k-points) on 16 vCPUs (Intel Xeon).", "HSE06+SOC single point with band energies (8 atoms, 18 k-points, bands at 3 k-points): 9.5 min on 32 vCPUs (Intel Xeon).", "Together these used 5.3 vCPU-hours."]}}